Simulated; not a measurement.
{"material": "Pa-3 PdSb₂(100) on P-3m1 La₂O₃(0001)", "family": "metals on semiconductors and insulators", "design": {"substrate": "La2O3", "film": "PdSb2", "fit": 1}, "method": "One abrupt interface between two stoichiometric slabs in vacuum, at 0 K, with the film strained to the substrate. Indices are on the axes of each space group's standard setting. Each crystal was relaxed beforehand in r²SCAN+rVV10 in VASP. The learned potential PET-MAD ranked its faces and endings, and with D3 chose the arrangement, and but for magnetic metals and some other magnets set the film's thinning and inner displacements and each slab's far face, which DFT holds as they are. r²SCAN+rVV10 in our DFT code (PAW, 480 eV, dipole correction) relaxed up to 6 Å on each side of the interface, and the same atoms of each slab alone, for up to three pairs of endings. The values are those of the pair with the highest work of separation less the cost of its two cuts, which is the potential's less what the bare slabs gain in DFT. Band edges are those of the unstrained bulk crystals in HSE06, plus any spin–orbit shift from r²SCAN in VASP, lined up by the atoms' potentials in each slab's middle, and followed to the interface along any field there.", "check_against_measurements": {"summary": "The barriers were compared with published measurements on 249 pairs, whatever face was measured and with a pair's two barriers related by its measured gap, and were 0.45 eV off for electrons and 0.53 for holes (root mean square), with the largest misses on wide gaps. Their differences between two substrates under one metal beat predicting none, though for electrons only narrowly without the gaps of over 5 eV, but those between two metals on one substrate didn't: they were 0.44 eV off against 0.38, though 70% of those measured at 0.2 eV or more had the right sign. The works were compared with those of 62 pairs, mostly from liquid drops on ceramics or glass and then raised by 28% (the median by which the solid metals' calculated surface energies exceed their liquids' measured surface tensions), and were 0.76 J/m² too high on average, most of all on nitrides, SiC and diamond, and their differences were worse than predicting none (1.04 against 0.54 J/m²). The dipole is unchecked. Where two metals' barriers were calculated to differ by 0.65 eV or more, the measured difference was typically a third of that, so a ranking of metals is the calculation's, and may not hold in real contacts. The 25 electron barriers that were calculated at 0.6 eV or less, with 1.5 eV or more for holes, were 0.5 eV too low on average. About a fifth of the library was added after this comparison: most of its magnets, ordered alloys and semimetals, every crystal of over 24 atoms, and those with Pr, Nd or a noble gas. Eleven electron barriers with those metals, seven of them Cr's, were then 0.77 eV off, or 0.43 without Cr on BN, which was 2.2 eV too low. Three more were stopped unfinished.", "properties": {"electron barrier": {"bar": "missed, with an error in a change of substrate of 0.63 eV, against a bar of 0.40 and 1.31 for predicting no change", "least_change_taken_as_resolved": "0.65 eV"}, "hole barrier": {"bar": "missed, with an error in a change of substrate of 0.80 eV, against a bar of 0.40 and 1.71 for predicting no change", "least_change_taken_as_resolved": "0.8 eV"}}, "failed": {"a barrier's change between two metals on one substrate": "an error of 0.44 eV, against a bar of 0.40 and 0.38 for predicting no change", "work of separation": "an error in a change of 1.04 J/m², against a bar of 0.45 and 0.54 for predicting no change"}}, "known_limit": "Against measurements of liquid metals on crystals with a gap, this method's works of separation did worse than predicting no change. They are those of ideal, clean faces, and can be many times the measured ones, above all on diamond, SiC and nitrides.", "warnings": ["Nothing tests how far the two crystals would react in time, or whether this interface could be grown. Other faces, endings or oxygen contents can give very different values."], "substrate": {"formula": "La2O3", "space_group": "P-3m1", "lattice_lengths_A": [3.924, 3.924, 6.077], "face": "(0001)", "cells_in_the_ending": 1, "outer_planes_before_relaxing": "O, La at 0.7 Å, O at 2.1 Å", "on_the_relaxed_bare_face": "each element's outermost atom lies at a depth of 0.0 Å for O and 0.6 Å for La", "hse06_gap_eV": 5.27, "r2scan_rvv10_gap_without_spin_orbit_coupling_eV": 4.18, "spin_orbit_coupling_included": true, "bare_ionisation_energy_eV": 6.37, "bare_electron_affinity_eV": 1.09}, "film": {"formula": "PdSb2", "space_group": "Pa-3", "lattice_lengths_A": [6.495, 6.495, 6.495], "face": "(100)", "cells_in_the_ending": 1, "outer_planes_before_relaxing": "Sb₂, Pd₂ at 0.8 Å, Sb₂ at 1.6 Å", "on_the_relaxed_bare_face": "each element's outermost atom lies at a depth of 0.0 Å for Sb and 0.9 Å for Pd", "note": "The lattice lengths are the unstrained crystal's, and the bare levels the strained film's.", "bare_work_function_eV": 4.49}, "fit": "3 cells of PdSb₂(100) on 10 of La₂O₃(0001), with [010] along [1-100], in 133.4 Å² and 222 atoms; the film is strained by +4.7% and +0.7% in the plane and −2.1% along its normal", "values": {"electron_barrier_eV": 2.63, "hole_barrier_eV": 2.65, "work_of_separation_J_per_m2": 0.51, "shortest_distance_across_A": 2.07, "interface_dipole_eV": 0.77}, "standard_errors": {}, "definitions": {"electron_barrier_eV": "The substrate's conduction edge less the Fermi level.", "hole_barrier_eV": "The Fermi level less the substrate's valence edge.", "work_of_separation_J_per_m2": "The energy to part the interface into two relaxed slabs, with the film still strained.", "shortest_distance_across_A": "The shortest distance between an atom of the substrate and one of the film.", "interface_dipole_eV": "How far joining raises the film's levels against the substrate's, from where a common vacuum level puts them."}, "search": ["the learned potential PET-MAD, with D3's dispersion, relaxed 32 placings, and has a work of separation of 0.67 J/m² for this one", "La₂O₃ ends, before relaxing and in one cell of its face, in O, La at 0.7 Å, O at 2.1 Å", "PdSb₂ ends, before relaxing and in one cell of its face, in Sb₂, Pd₂ at 0.8 Å, Sb₂ at 1.6 Å"], "other_endings": [], "bonding": "shortest distance across 2.07 Å (Sb–O, the film's atom first); contacts within 1.17 times their covalent radii and 0.7 Å of both atoms' shortest: Sb–O 1.5 per nm² at 2.07–2.10 Å, Sb–La 5.2 per nm² at 3.40–3.97 Å, Pd–La 3.7 per nm² at 3.63–3.89 Å", "structure": {"cell_A": [[0.0, 6.797, 0.0], [-19.621, 0.0, 0.0], [0.0, 0.0, 43.2]], "symbols": "O La O La O O La O La O O La O La O O La O La O O La O La O O La O La O O La O La O O La O La O O La O La O O La O La O O La O La O O La O La O O La O La O O La O La O O La O La O O La O La O O La O La O O La O La O O La O La O O La O La O O La O La O O La O La O O La O La O O La O La O O La O La O O La O La O O La O La O O La O La O O La O La O O La O La O Sb Sb Pd Pd Sb Sb Sb Sb Pd Pd Sb Sb Sb Sb Pd Pd Sb Sb Sb Sb Pd Pd Sb Sb Sb Sb Pd Pd Sb Sb Sb Sb Pd Pd Sb Sb Sb Sb Pd Pd Sb Sb Sb Sb Pd Pd Sb Sb Sb Sb Pd Pd Sb Sb Sb Sb Pd Pd Sb Sb Sb Sb Pd Pd Sb Sb Sb Sb Pd Pd Sb Sb", "substrate_atoms": 150, "positions_from_the_learned_potential_A": [[-15.7, 2.26, 6.94], [-13.74, 1.13, 7.57], [-15.69, 0.01, 9.11], [-15.7, 2.26, 10.6], [-13.73, 1.13, 11.27], [-15.7, 2.27, 13.04], [-13.73, 1.13, 13.7], [-15.7, 6.8, 15.19], [-15.7, 2.27, 16.68], [-13.73, 1.13, 17.34], [-15.68, 2.28, 19.12], [-13.73, 1.15, 19.81], [-16.03, 0.15, 21.45], [-15.78, 2.17, 22.98], [-13.74, 1.21, 23.05], [-17.66, 5.66, 6.94], [-15.7, 4.53, 7.57], [-17.66, 3.4, 9.11], [-17.66, 5.66, 10.6], [-15.69, 4.53, 11.27], [-17.66, 5.66, 13.04], [-15.7, 4.53, 13.7], [-17.66, 3.4, 15.19], [-17.66, 5.66, 16.68], [-15.7, 4.53, 17.34], [-17.63, 5.6, 19.1], [-15.69, 4.49, 19.81], [-17.77, 3.24, 21.34], [-17.67, 5.62, 22.83], [-15.7, 4.44, 23.12], [-11.77, 2.26, 6.94], [-9.81, 1.13, 7.57], [-11.77, 0.01, 9.11], [-11.78, 2.26, 10.6], [-9.81, 1.13, 11.27], [-11.77, 2.27, 13.04], [-9.81, 1.13, 13.7], [-11.77, 0.0, 15.19], [-11.77, 2.27, 16.68], [-9.81, 1.13, 17.34], [-11.77, 2.21, 19.13], [-9.84, 1.17, 19.84], [-11.96, 6.59, 21.19], [-11.8, 2.38, 22.65], [-9.77, 1.14, 22.45], [-13.74, 5.66, 6.94], [-11.78, 4.53, 7.57], [-13.73, 3.4, 9.11], [-13.74, 5.66, 10.6], [-11.77, 4.53, 11.27], [-13.73, 5.66, 13.04], [-11.77, 4.53, 13.7], [-13.73, 3.4, 15.19], [-13.73, 5.66, 16.68], [-11.77, 4.53, 17.34], [-13.86, 5.72, 19.09], [-11.8, 4.59, 19.75], [-13.56, 3.53, 21.18], [-13.67, 5.65, 22.78], [-11.8, 4.51, 23.53], [-7.85, 2.26, 6.94], [-5.89, 1.13, 7.57], [-7.85, 0.01, 9.11], [-7.85, 2.26, 10.6], [-5.88, 1.13, 11.27], [-7.85, 2.27, 13.04], [-5.89, 1.13, 13.7], [-7.85, 6.8, 15.19], [-7.85, 2.27, 16.68], [-5.89, 1.13, 17.34], [-7.87, 2.27, 19.19], [-5.85, 1.08, 19.81], [-7.35, 6.75, 21.44], [-7.74, 2.12, 22.91], [-5.66, 1.13, 23.79], [-9.81, 5.66, 6.94], [-7.85, 4.53, 7.57], [-9.81, 3.4, 9.11], [-9.81, 5.66, 10.6], [-7.85, 4.53, 11.27], [-9.81, 5.66, 13.04], [-7.85, 4.53, 13.7], [-9.81, 3.4, 15.19], [-9.81, 5.66, 16.68], [-7.85, 4.53, 17.34], [-9.72, 5.75, 19.12], [-7.86, 4.53, 19.81], [-10.01, 3.73, 21.2], [-9.89, 5.56, 22.75], [-7.9, 4.34, 23.23], [-3.93, 2.26, 6.94], [-1.96, 1.13, 7.57], [-3.92, 0.01, 9.11], [-3.93, 2.26, 10.6], [-1.96, 1.13, 11.27], [-3.92, 2.27, 13.04], [-1.96, 1.13, 13.7], [-3.92, 6.8, 15.19], [-3.92, 2.27, 16.68], [-1.96, 1.13, 17.34], [-3.9, 2.29, 19.1], [-1.98, 1.14, 19.77], [-3.93, 6.79, 21.18], [-3.84, 2.36, 22.73], [-1.93, 1.15, 23.1], [-5.89, 5.66, 6.94], [-3.93, 4.53, 7.57], [-5.88, 3.4, 9.11], [-5.89, 5.66, 10.6], [-3.92, 4.53, 11.27], [-5.89, 5.66, 13.04], [-3.92, 4.53, 13.7], [-5.89, 3.4, 15.19], [-5.89, 5.66, 16.68], [-3.92, 4.53, 17.34], [-5.89, 5.59, 19.08], [-3.91, 4.56, 19.76], [-5.84, 3.18, 21.43], [-5.94, 5.55, 22.95], [-3.87, 4.55, 23.36], [-0.0, 2.26, 6.94], [-17.66, 1.13, 7.57], [-19.62, 0.01, 9.11], [-0.0, 2.26, 10.6], [-17.66, 1.13, 11.27], [-0.0, 2.27, 13.04], [-17.66, 1.13, 13.7], [0.0, 0.0, 15.19], [-0.0, 2.27, 16.68], [-17.66, 1.13, 17.34], [-0.03, 2.26, 19.11], [-17.67, 1.1, 19.8], [-19.46, 6.73, 21.25], [-0.05, 2.36, 22.69], [-17.91, 1.12, 23.81], [-1.96, 5.66, 6.94], [-0.0, 4.53, 7.57], [-1.96, 3.4, 9.11], [-1.96, 5.66, 10.6], [-19.62, 4.53, 11.27], [-1.96, 5.66, 13.04], [-0.0, 4.53, 13.7], [-1.96, 3.4, 15.19], [-1.96, 5.66, 16.68], [-0.0, 4.53, 17.34], [-1.95, 5.68, 19.1], [-19.61, 4.54, 19.75], [-1.96, 3.47, 21.23], [-1.95, 5.68, 22.67], [-0.03, 4.53, 23.38], [-7.95, 3.09, 36.25], [-11.21, 4.47, 36.26], [-8.91, 5.44, 35.35], [-12.19, 2.12, 35.34], [-9.76, 1.14, 35.08], [-6.49, 6.42, 35.09], [-7.31, 3.09, 33.33], [-10.58, 4.48, 33.33], [-12.94, 5.53, 32.56], [-9.67, 2.04, 32.55], [-12.16, 1.19, 31.82], [-8.88, 6.38, 31.83], [-8.96, 2.98, 30.11], [-12.2, 4.59, 30.12], [-9.75, 5.46, 29.41], [-13.02, 2.11, 29.42], [-10.64, 1.12, 28.66], [-7.37, 6.46, 28.71], [-7.01, 3.05, 26.88], [-10.22, 4.6, 26.88], [-12.67, 5.47, 26.42], [-9.4, 2.11, 26.42], [-11.7, 1.04, 25.72], [-8.45, 6.54, 25.68], [-1.41, 3.09, 36.25], [-4.67, 4.47, 36.26], [-2.37, 5.44, 35.35], [-5.65, 2.12, 35.34], [-3.22, 1.14, 35.08], [-19.57, 6.42, 35.09], [-0.77, 3.09, 33.33], [-4.04, 4.48, 33.33], [-6.4, 5.53, 32.56], [-3.13, 2.04, 32.55], [-5.62, 1.19, 31.82], [-2.34, 6.38, 31.83], [-2.36, 2.98, 30.16], [-5.68, 4.6, 30.13], [-3.21, 5.43, 29.48], [-6.49, 2.12, 29.4], [-4.04, 1.14, 28.82], [-0.82, 6.43, 28.68], [-0.49, 3.0, 26.82], [-3.74, 4.54, 26.98], [-6.14, 5.5, 26.45], [-2.92, 2.07, 26.43], [-5.25, 1.07, 25.81], [-1.96, 6.47, 25.89], [-14.49, 3.09, 36.25], [-17.75, 4.47, 36.26], [-15.45, 5.44, 35.35], [-18.73, 2.12, 35.34], [-16.3, 1.14, 35.08], [-13.03, 6.42, 35.09], [-13.85, 3.09, 33.33], [-17.12, 4.48, 33.33], [-19.48, 5.53, 32.56], [-16.22, 2.04, 32.55], [-18.7, 1.19, 31.82], [-15.42, 6.38, 31.83], [-15.44, 2.99, 30.17], [-18.75, 4.57, 30.12], [-16.29, 5.43, 29.46], [-19.56, 2.11, 29.36], [-17.11, 1.13, 28.85], [-13.91, 6.44, 28.67], [-13.48, 2.97, 26.88], [-16.76, 4.55, 26.94], [-19.18, 5.45, 26.38], [-15.92, 2.06, 26.5], [-18.21, 1.04, 25.84], [-15.03, 6.47, 25.75]], "relaxed_positions_A": [[-15.7, 2.26, 6.94], [-13.74, 1.13, 7.57], [-15.69, 0.01, 9.11], [-15.7, 2.26, 10.6], [-13.73, 1.13, 11.27], [-15.7, 2.27, 13.04], [-13.73, 1.13, 13.7], [-15.7, 6.8, 15.19], [-15.7, 2.27, 16.68], [-13.73, 1.13, 17.34], [-15.68, 2.27, 19.12], [-13.74, 1.13, 19.8], [-15.92, 0.13, 21.39], [-15.71, 2.23, 22.9], [-13.72, 1.19, 23.16], [-17.66, 5.66, 6.94], [-15.7, 4.53, 7.57], [-17.66, 3.4, 9.11], [-17.66, 5.66, 10.6], [-15.69, 4.53, 11.27], [-17.66, 5.66, 13.04], [-15.7, 4.53, 13.7], [-17.66, 3.4, 15.19], [-17.66, 5.66, 16.68], [-15.7, 4.53, 17.34], [-17.64, 5.62, 19.11], [-15.68, 4.49, 19.8], [-17.68, 3.28, 21.32], [-17.68, 5.6, 22.79], [-15.7, 4.48, 23.21], [-11.77, 2.26, 6.94], [-9.81, 1.13, 7.57], [-11.77, 0.01, 9.11], [-11.78, 2.26, 10.6], [-9.81, 1.13, 11.27], [-11.77, 2.27, 13.04], [-9.81, 1.13, 13.7], [-11.77, 0.0, 15.19], [-11.77, 2.27, 16.68], [-9.81, 1.13, 17.34], [-11.77, 2.24, 19.16], [-9.83, 1.16, 19.84], [-11.92, 6.64, 21.18], [-11.79, 2.35, 22.65], [-9.79, 1.13, 22.59], [-13.74, 5.66, 6.94], [-11.78, 4.53, 7.57], [-13.73, 3.4, 9.11], [-13.74, 5.66, 10.6], [-11.77, 4.53, 11.27], [-13.73, 5.66, 13.04], [-11.77, 4.53, 13.7], [-13.73, 3.4, 15.19], [-13.73, 5.66, 16.68], [-11.77, 4.53, 17.34], [-13.82, 5.69, 19.11], [-11.79, 4.58, 19.76], [-13.68, 3.47, 21.23], [-13.69, 5.65, 22.78], [-11.78, 4.52, 23.45], [-7.85, 2.26, 6.94], [-5.89, 1.13, 7.57], [-7.85, 0.01, 9.11], [-7.85, 2.26, 10.6], [-5.88, 1.13, 11.27], [-7.85, 2.27, 13.04], [-5.89, 1.13, 13.7], [-7.85, 6.8, 15.19], [-7.85, 2.27, 16.68], [-5.89, 1.13, 17.34], [-7.87, 2.26, 19.19], [-5.86, 1.08, 19.8], [-7.45, 6.74, 21.37], [-7.78, 2.19, 22.81], [-5.74, 1.16, 23.75], [-9.81, 5.66, 6.94], [-7.85, 4.53, 7.57], [-9.81, 3.4, 9.11], [-9.81, 5.66, 10.6], [-7.85, 4.53, 11.27], [-9.81, 5.66, 13.04], [-7.85, 4.53, 13.7], [-9.81, 3.4, 15.19], [-9.81, 5.66, 16.68], [-7.85, 4.53, 17.34], [-9.76, 5.73, 19.13], [-7.86, 4.53, 19.8], [-9.92, 3.66, 21.2], [-9.85, 5.58, 22.75], [-7.87, 4.39, 23.25], [-3.93, 2.26, 6.94], [-1.96, 1.13, 7.57], [-3.92, 0.01, 9.11], [-3.93, 2.26, 10.6], [-1.96, 1.13, 11.27], [-3.92, 2.27, 13.04], [-1.96, 1.13, 13.7], [-3.92, 6.8, 15.19], [-3.92, 2.27, 16.68], [-1.96, 1.13, 17.34], [-3.9, 2.28, 19.12], [-1.98, 1.15, 19.77], [-4.01, 6.79, 21.23], [-3.85, 2.33, 22.72], [-1.93, 1.13, 23.06], [-5.89, 5.66, 6.94], [-3.93, 4.53, 7.57], [-5.88, 3.4, 9.11], [-5.89, 5.66, 10.6], [-3.92, 4.53, 11.27], [-5.89, 5.66, 13.04], [-3.92, 4.53, 13.7], [-5.89, 3.4, 15.19], [-5.89, 5.66, 16.68], [-3.92, 4.53, 17.34], [-5.88, 5.61, 19.08], [-3.93, 4.54, 19.77], [-5.84, 3.26, 21.38], [-5.91, 5.58, 22.88], [-3.87, 4.54, 23.32], [-0.0, 2.26, 6.94], [-17.66, 1.13, 7.57], [-19.62, 0.01, 9.11], [-0.0, 2.26, 10.6], [-17.66, 1.13, 11.27], [0.0, 2.27, 13.04], [-17.66, 1.13, 13.7], [0.0, 0.0, 15.19], [0.0, 2.27, 16.68], [-17.66, 1.13, 17.34], [-0.02, 2.26, 19.14], [-17.64, 1.1, 19.78], [-19.45, 6.76, 21.26], [-0.03, 2.3, 22.64], [-17.85, 1.11, 23.79], [-1.96, 5.66, 6.94], [-0.0, 4.53, 7.57], [-1.96, 3.4, 9.11], [-1.96, 5.66, 10.6], [-19.62, 4.53, 11.27], [-1.96, 5.66, 13.04], [0.0, 4.53, 13.7], [-1.96, 3.4, 15.19], [-1.96, 5.66, 16.68], [0.0, 4.53, 17.34], [-1.95, 5.68, 19.15], [-19.6, 4.54, 19.75], [-1.96, 3.43, 21.24], [-1.94, 5.64, 22.66], [-0.0, 4.49, 23.28], [-7.99, 3.11, 36.32], [-11.26, 4.48, 36.32], [-8.96, 5.45, 35.41], [-12.23, 2.14, 35.41], [-9.8, 1.15, 35.14], [-6.53, 6.43, 35.15], [-7.35, 3.1, 33.39], [-10.62, 4.5, 33.39], [-12.99, 5.55, 32.62], [-9.72, 2.05, 32.61], [-12.2, 1.2, 31.89], [-8.93, 6.4, 31.89], [-8.97, 3.0, 30.17], [-12.24, 4.61, 30.17], [-9.78, 5.47, 29.49], [-13.05, 2.13, 29.49], [-10.67, 1.15, 28.76], [-7.41, 6.48, 28.77], [-6.94, 3.06, 26.94], [-10.2, 4.64, 26.96], [-12.64, 5.48, 26.5], [-9.36, 2.15, 26.55], [-11.65, 1.04, 25.86], [-8.39, 6.59, 25.81], [-1.45, 3.11, 36.32], [-4.72, 4.48, 36.32], [-2.42, 5.45, 35.41], [-5.69, 2.14, 35.41], [-3.26, 1.15, 35.14], [-19.61, 6.43, 35.15], [-0.81, 3.1, 33.39], [-4.08, 4.5, 33.39], [-6.45, 5.55, 32.62], [-3.18, 2.05, 32.61], [-5.66, 1.2, 31.89], [-2.39, 6.4, 31.89], [-2.43, 2.96, 30.18], [-5.7, 4.62, 30.18], [-3.24, 5.44, 29.52], [-6.51, 2.15, 29.46], [-4.11, 1.13, 28.8], [-0.86, 6.43, 28.74], [-0.44, 3.02, 26.88], [-3.69, 4.6, 26.96], [-6.1, 5.54, 26.51], [-2.87, 2.15, 26.43], [-5.19, 1.11, 25.77], [-1.88, 6.57, 25.93], [-14.53, 3.11, 36.32], [-17.8, 4.48, 36.32], [-15.5, 5.45, 35.41], [-18.77, 2.14, 35.41], [-16.34, 1.15, 35.14], [-13.07, 6.43, 35.15], [-13.89, 3.1, 33.39], [-17.16, 4.5, 33.39], [-19.53, 5.55, 32.62], [-16.26, 2.05, 32.61], [-18.74, 1.2, 31.89], [-15.47, 6.4, 31.89], [-15.51, 2.97, 30.21], [-18.79, 4.59, 30.17], [-16.33, 5.43, 29.52], [-19.59, 2.12, 29.41], [-17.18, 1.11, 28.88], [-13.94, 6.44, 28.75], [-13.47, 2.99, 26.95], [-16.76, 4.57, 26.96], [-19.15, 5.49, 26.39], [-15.9, 2.09, 26.57], [-18.16, 1.06, 25.83], [-14.96, 6.51, 25.88]], "largest_force_eV_per_A": 0.057}, "run_times": ["structure search with the learned potential PET-MAD and D3 (222 atoms): 296 s on 16 vCPUs (Intel Xeon).", "r²SCAN+rVV10 potentials and edges of a bulk crystal in our DFT code (5 atoms): 6 s on 16 vCPUs (AMD EPYC).", "HSE06 band edges of a bulk crystal in our DFT code (5 atoms): 7 s on 16 vCPUs (AMD EPYC).", "r²SCAN+rVV10 relaxation of a slab in our DFT code, 3 runs (72 to 222 atoms): 110 to 3,734 s each on 16 vCPUs (AMD EPYC, Intel Xeon).", "r²SCAN+rVV10 single point of a slab in our DFT code (222 atoms): 698 s on 60 vCPUs (Intel Xeon).", "r²SCAN+rVV10 single point of a slab in our DFT code, 2 runs (72 to 150 atoms): 66 to 209 s each on 16 vCPUs (AMD EPYC, Intel Xeon)."]}